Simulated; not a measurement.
{"material": "Fm-3m Ac(100) on P6₃/mmc CuScO₂(11-20)", "family": "metals on semiconductors and insulators", "design": {"substrate": "CuScO2", "film": "Ac", "fit": 1}, "method": "One abrupt interface between two stoichiometric slabs in vacuum, at 0 K, with the film strained to the substrate. Indices are on the axes of each space group's standard setting. Each crystal was relaxed beforehand in r²SCAN+rVV10 in VASP. The learned potential PET-MAD ranked its faces and endings, and with D3 chose the arrangement, and but for magnetic metals and some other magnets set the film's thinning and inner displacements and each slab's far face, which DFT holds as they are. r²SCAN+rVV10 in our DFT code (PAW, 480 eV, dipole correction) relaxed up to 6 Å on each side of the interface, and the same atoms of each slab alone, for up to three pairs of endings. The values are those of the pair with the highest work of separation less the cost of its two cuts, which is the potential's less what the bare slabs gain in DFT. Band edges are those of the unstrained bulk crystals in HSE06, plus any spin–orbit shift from r²SCAN in VASP, lined up by the atoms' potentials in each slab's middle, and followed to the interface along any field there.", "check_against_measurements": {"summary": "The barriers were compared with published measurements on 249 pairs, whatever face was measured and with a pair's two barriers related by its measured gap, and were 0.45 eV off for electrons and 0.53 for holes (root mean square), with the largest misses on wide gaps. Their differences between two substrates under one metal beat predicting none, though for electrons only narrowly without the gaps of over 5 eV, but those between two metals on one substrate didn't: they were 0.44 eV off against 0.38, though 70% of those measured at 0.2 eV or more had the right sign. The works were compared with those of 62 pairs, mostly from liquid drops on ceramics or glass and then raised by 28% (the median by which the solid metals' calculated surface energies exceed their liquids' measured surface tensions), and were 0.76 J/m² too high on average, most of all on nitrides, SiC and diamond, and their differences were worse than predicting none (1.04 against 0.54 J/m²). The dipole is unchecked. Where two metals' barriers were calculated to differ by 0.65 eV or more, the measured difference was typically a third of that, so a ranking of metals is the calculation's, and may not hold in real contacts. The 25 electron barriers that were calculated at 0.6 eV or less, with 1.5 eV or more for holes, were 0.5 eV too low on average. About a fifth of the library was added after this comparison: most of its magnets, ordered alloys and semimetals, every crystal of over 24 atoms, and those with Pr, Nd or a noble gas. Eleven electron barriers with those metals, seven of them Cr's, were then 0.77 eV off, or 0.43 without Cr on BN, which was 2.2 eV too low. Three more were stopped unfinished.", "properties": {"electron barrier": {"bar": "missed, with an error in a change of substrate of 0.63 eV, against a bar of 0.40 and 1.31 for predicting no change", "least_change_taken_as_resolved": "0.65 eV"}, "hole barrier": {"bar": "missed, with an error in a change of substrate of 0.80 eV, against a bar of 0.40 and 1.71 for predicting no change", "least_change_taken_as_resolved": "0.8 eV"}}, "failed": {"a barrier's change between two metals on one substrate": "an error of 0.44 eV, against a bar of 0.40 and 0.38 for predicting no change", "work of separation": "an error in a change of 1.04 J/m², against a bar of 0.45 and 0.54 for predicting no change"}}, "known_limit": "Against measurements of liquid metals on crystals with a gap, this method's works of separation did worse than predicting no change. They are those of ideal, clean faces, and can be many times the measured ones, above all on diamond, SiC and nitrides.", "warnings": ["Nothing tests how far the two crystals would react in time, or whether this interface could be grown. Other faces, endings or oxygen contents can give very different values."], "caution": "Some of these results are doubtful; see the notes after them.", "substrate": {"formula": "CuScO2", "space_group": "P6_3/mmc", "lattice_lengths_A": [3.212, 3.212, 11.378], "face": "(11-20)", "cells_in_the_ending": 1, "outer_planes_before_relaxing": "Cu₂Sc₂O₄, Cu₂Sc₂O₄ at 1.6 Å", "on_the_relaxed_bare_face": "each element's outermost atom lies at a depth of 0.0 Å for O, 0.1 Å for Sc and 0.1 Å for Cu", "hse06_gap_eV": 3.65, "r2scan_rvv10_gap_without_spin_orbit_coupling_eV": 2.55, "spin_orbit_coupling_included": true, "bare_ionisation_energy_eV": 4.91, "bare_electron_affinity_eV": 1.25}, "film": {"formula": "Ac", "space_group": "Fm-3m", "lattice_lengths_A": [5.657, 5.657, 5.657], "face": "(100)", "cells_in_the_ending": 1, "outer_planes_before_relaxing": "Ac, Ac at 2.8 Å", "note": "The lattice lengths are the unstrained crystal's, and the bare levels the strained film's.", "bare_work_function_eV": 2.67}, "fit": "4 cells of Ac(100) on 1 of CuScO₂(11-20), with [001] along [1-100], in 63.3 Å² and 116 atoms; the film is strained by +0.6% and −1.7% in the plane and +0.8% along its normal", "values": {"electron_barrier_eV": 1.28, "hole_barrier_eV": 2.37, "work_of_separation_J_per_m2": 3.1, "shortest_distance_across_A": 2.38, "interface_dipole_eV": 0.14}, "standard_errors": {}, "definitions": {"electron_barrier_eV": "The substrate's conduction edge less the Fermi level.", "hole_barrier_eV": "The Fermi level less the substrate's valence edge.", "work_of_separation_J_per_m2": "The energy to part the interface into two relaxed slabs, with the film still strained.", "shortest_distance_across_A": "The shortest distance between an atom of the substrate and one of the film.", "interface_dipole_eV": "How far joining raises the film's levels against the substrate's, from where a common vacuum level puts them."}, "search": ["the learned potential PET-MAD, with D3's dispersion, relaxed 32 placings, and has a work of separation of 2.31 J/m² for this one", "CuScO₂ ends, before relaxing and in one cell of its face, in Cu₂Sc₂O₄, Cu₂Sc₂O₄ at 1.6 Å"], "other_endings": [], "bonding": "shortest distance across 2.38 Å (Ac–O, the film's atom first); contacts within 1.17 times their covalent radii and 0.7 Å of both atoms' shortest: Ac–O 19.0 per nm² at 2.38–2.70 Å, Ac–Cu 17.4 per nm² at 2.89–3.57 Å", "structure": {"cell_A": [[5.564, 0.0, 0.0], [0.0, 11.378, 0.0], [0.0, 0.0, 43.2]], "symbols": "Cu Cu Sc Sc O O O O Cu Cu Sc Sc O O O O Cu Cu Sc Sc O O O O Cu Cu Sc Sc O O O O Cu Cu Sc Sc O O O O Cu Cu Sc Sc O O O O Cu Cu Sc Sc O O O O Cu Cu Sc Sc O O O O Cu Cu Sc Sc O O O O Cu Cu Sc Sc O O O O Cu Cu Sc Sc O O O O Cu Cu Sc Sc O O O O Ac Ac Ac Ac Ac Ac Ac Ac Ac Ac Ac Ac Ac Ac Ac Ac Ac Ac Ac Ac", "substrate_atoms": 96, "positions_from_the_learned_potential_A": [[1.07, 2.84, 6.85], [4.5, 8.53, 6.85], [2.78, 11.37, 6.82], [2.78, 5.68, 6.82], [1.07, 1.03, 6.71], [4.49, 10.33, 6.71], [4.49, 6.72, 6.71], [1.07, 4.65, 6.71], [3.66, 2.84, 8.31], [1.9, 8.53, 8.31], [5.56, 11.38, 8.14], [5.56, 5.69, 8.14], [3.71, 1.03, 8.25], [1.85, 10.35, 8.26], [1.85, 6.72, 8.26], [3.71, 4.66, 8.26], [0.94, 2.84, 9.82], [4.63, 8.53, 9.82], [2.78, 0.0, 9.89], [2.78, 5.69, 9.89], [0.93, 1.01, 9.84], [4.64, 10.36, 9.84], [4.63, 6.7, 9.84], [0.93, 4.67, 9.85], [3.71, 2.84, 11.44], [1.85, 8.53, 11.44], [5.56, 0.0, 11.44], [5.56, 5.69, 11.44], [3.71, 1.02, 11.44], [1.85, 10.36, 11.44], [1.85, 6.71, 11.44], [3.71, 4.67, 11.44], [0.93, 2.84, 13.04], [4.64, 8.53, 13.04], [2.78, 0.0, 13.04], [2.78, 5.69, 13.04], [0.93, 1.02, 13.04], [4.64, 10.36, 13.04], [4.64, 6.71, 13.04], [0.93, 4.67, 13.04], [3.71, 2.84, 14.65], [1.85, 8.53, 14.65], [5.56, 0.0, 14.65], [5.56, 5.69, 14.65], [3.71, 1.02, 14.65], [1.85, 10.36, 14.65], [1.85, 6.71, 14.65], [3.71, 4.67, 14.65], [0.93, 2.84, 16.26], [4.64, 8.53, 16.26], [2.78, 0.0, 16.26], [2.78, 5.69, 16.26], [0.93, 1.02, 16.26], [4.64, 10.36, 16.26], [4.64, 6.71, 16.26], [0.93, 4.67, 16.26], [3.71, 2.84, 17.86], [1.85, 8.53, 17.86], [5.56, 0.0, 17.86], [5.56, 5.69, 17.86], [3.71, 1.02, 17.86], [1.85, 10.36, 17.86], [1.85, 6.71, 17.86], [3.71, 4.67, 17.86], [0.96, 2.84, 19.37], [4.62, 8.53, 19.5], [2.78, 0.01, 19.44], [2.78, 5.68, 19.44], [0.94, 1.03, 19.45], [4.63, 10.37, 19.49], [4.63, 6.69, 19.49], [0.94, 4.66, 19.45], [3.65, 2.85, 21.18], [1.84, 8.54, 20.99], [5.56, 0.09, 21.02], [5.56, 5.61, 21.01], [3.67, 1.02, 21.15], [1.81, 10.35, 21.03], [1.81, 6.72, 21.03], [3.66, 4.68, 21.17], [0.63, 2.86, 23.53], [4.53, 8.55, 22.58], [2.74, 11.19, 22.65], [2.74, 5.92, 22.66], [1.01, 1.06, 22.64], [4.68, 10.38, 22.6], [4.69, 6.72, 22.59], [1.01, 4.65, 22.67], [0.59, 2.42, 26.11], [2.92, 8.57, 24.53], [0.01, 0.2, 24.12], [0.01, 5.58, 24.11], [3.6, 0.64, 24.36], [1.5, 10.2, 24.36], [1.52, 6.93, 24.33], [3.61, 5.1, 24.38], [2.64, 5.68, 36.49], [5.43, 5.67, 33.88], [2.65, 5.66, 31.19], [5.46, 5.31, 28.4], [2.76, 6.16, 26.37], [2.64, 11.37, 36.49], [5.43, 11.36, 33.88], [2.65, 11.35, 31.19], [5.46, 0.26, 28.48], [2.76, 11.0, 26.37], [5.42, 8.52, 36.49], [2.65, 8.52, 33.88], [5.44, 8.51, 31.19], [2.6, 8.52, 28.84], [0.11, 8.55, 25.79], [5.42, 2.83, 36.49], [2.65, 2.83, 33.88], [5.44, 2.82, 31.19], [2.64, 2.81, 28.67], [3.36, 2.87, 24.96]], "relaxed_positions_A": [[1.07, 2.84, 6.85], [4.5, 8.53, 6.85], [2.78, 11.37, 6.82], [2.78, 5.68, 6.82], [1.07, 1.03, 6.71], [4.49, 10.33, 6.71], [4.49, 6.72, 6.71], [1.07, 4.65, 6.71], [3.66, 2.84, 8.31], [1.9, 8.53, 8.31], [5.56, 11.38, 8.14], [5.56, 5.69, 8.14], [3.71, 1.03, 8.25], [1.85, 10.35, 8.26], [1.85, 6.72, 8.26], [3.71, 4.66, 8.26], [0.94, 2.84, 9.82], [4.63, 8.53, 9.82], [2.78, 0.0, 9.89], [2.78, 5.69, 9.89], [0.93, 1.01, 9.84], [4.64, 10.36, 9.84], [4.63, 6.7, 9.84], [0.93, 4.67, 9.85], [3.71, 2.84, 11.44], [1.85, 8.53, 11.44], [5.56, 0.0, 11.44], [5.56, 5.69, 11.44], [3.71, 1.02, 11.44], [1.85, 10.36, 11.44], [1.85, 6.71, 11.44], [3.71, 4.67, 11.44], [0.93, 2.84, 13.04], [4.64, 8.53, 13.04], [2.78, 0.0, 13.04], [2.78, 5.69, 13.04], [0.93, 1.02, 13.04], [4.64, 10.36, 13.04], [4.64, 6.71, 13.04], [0.93, 4.67, 13.04], [3.71, 2.84, 14.65], [1.85, 8.53, 14.65], [5.56, 0.0, 14.65], [5.56, 5.69, 14.65], [3.71, 1.02, 14.65], [1.85, 10.36, 14.65], [1.85, 6.71, 14.65], [3.71, 4.67, 14.65], [0.93, 2.84, 16.26], [4.64, 8.53, 16.26], [2.78, 0.0, 16.26], [2.78, 5.69, 16.26], [0.93, 1.02, 16.26], [4.64, 10.36, 16.26], [4.64, 6.71, 16.26], [0.93, 4.67, 16.26], [3.71, 2.84, 17.86], [1.85, 8.53, 17.86], [5.56, 0.0, 17.86], [5.56, 5.69, 17.86], [3.71, 1.02, 17.86], [1.85, 10.36, 17.86], [1.85, 6.71, 17.86], [3.71, 4.67, 17.86], [0.95, 2.85, 19.34], [4.6, 8.54, 19.36], [2.78, 0.01, 19.5], [2.78, 5.68, 19.51], [0.94, 1.04, 19.45], [4.62, 10.35, 19.44], [4.63, 6.72, 19.44], [0.93, 4.67, 19.46], [4.21, 2.87, 20.28], [1.94, 8.53, 21.09], [5.51, -0.07, 21.08], [5.52, 5.78, 21.1], [3.76, 1.13, 20.96], [1.86, 10.34, 21.06], [1.87, 6.73, 21.08], [3.76, 4.6, 21.0], [0.36, 2.84, 25.83], [3.77, 8.54, 23.72], [2.63, 10.84, 22.94], [2.67, 6.18, 22.94], [0.95, 1.0, 22.54], [4.64, 10.41, 22.73], [4.68, 6.65, 22.8], [0.98, 4.67, 22.52], [-0.43, 2.68, 28.01], [3.77, 9.12, 26.39], [-0.18, 0.44, 24.06], [-0.13, 5.16, 24.07], [3.45, 1.05, 24.09], [1.4, 10.71, 24.64], [1.45, 6.28, 24.68], [3.49, 4.59, 24.1], [2.51, 5.54, 37.3], [5.3, 5.54, 34.68], [2.53, 5.53, 32.0], [5.36, 5.55, 29.13], [2.64, 4.86, 26.33], [2.51, 11.23, 37.3], [5.3, 11.23, 34.68], [2.53, 11.22, 32.0], [5.28, -0.28, 28.96], [2.59, 12.13, 26.32], [5.29, 8.39, 37.3], [2.52, 8.38, 34.68], [5.31, 8.37, 32.0], [2.63, 8.38, 29.19], [1.0, 8.5, 25.42], [5.29, 2.7, 37.3], [2.52, 2.69, 34.68], [5.31, 2.68, 32.0], [2.47, 2.69, 29.61], [2.53, 2.82, 22.62]], "largest_force_eV_per_A": 0.071}, "notes_on_the_results": {"warnings": ["The joined cell has rearranged, moving an atom of Cu in CuScO₂ by 5.6 Å and an atom of Ac in Ac by 4.6 Å, and another search could end elsewhere.", "The crystals have begun to react or mix, and the values include that. These atoms have lost at least half of their shortest bonds to their own crystal, and are bonded to the other: 3 Cu of CuScO₂ (from O to Ac) and 6 O of CuScO₂ (from Cu to Ac).", "In the joined cell, through much of the slab of Ac, some distances between neighbours have changed by about 0.5 Å beyond any strain, so it may no longer have the structure that is named."]}, "run_times": ["structure search with the learned potential PET-MAD and D3 (116 atoms): 278 s on 16 vCPUs (AMD EPYC).", "r²SCAN+rVV10 potentials and edges of a bulk crystal in our DFT code (8 atoms): 4 s on 16 vCPUs (AMD EPYC).", "HSE06 band edges of a bulk crystal in our DFT code (8 atoms): 6 s on 16 vCPUs (AMD EPYC).", "r²SCAN+rVV10 relaxation of a slab in our DFT code, 3 runs (20 to 116 atoms): 139 to 4,078 s each on 16 vCPUs (AMD EPYC).", "r²SCAN+rVV10 single point of a slab in our DFT code (116 atoms): 893 s on 60 vCPUs (Intel Xeon).", "r²SCAN+rVV10 relaxation of a slab in our DFT code (96 atoms): 118 s on 16 vCPUs (AMD EPYC).", "r²SCAN+rVV10 single point of a slab in our DFT code (96 atoms): 102 s on 16 vCPUs (AMD EPYC).", "r²SCAN+rVV10 single point of a slab in our DFT code (20 atoms): 91 s on 16 vCPUs (AMD EPYC)."]}